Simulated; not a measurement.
{"material": "Pbcn MgNb₂O₆(010) on R-3c Al₂O₃(01-12)", "family": "junctions of semiconductors and insulators", "design": {"substrate": "Al2O3", "film": "MgNb2O6", "fit": 1}, "method": "One abrupt interface between two stoichiometric slabs in vacuum, at 0 K, with the film strained to the substrate. Indices are on the axes of each space group's standard setting. Each crystal was relaxed beforehand in r²SCAN+rVV10 in VASP. The learned potential PET-MAD ranked its faces and endings, and with D3 chose the arrangement, and but for magnetic metals and some other magnets set the film's thinning and inner displacements and each slab's far face, which DFT holds as they are. r²SCAN+rVV10 in our DFT code (PAW, 480 eV, dipole correction) relaxed up to 6 Å on each side of the interface, and the same atoms of each slab alone, for up to three pairs of endings. The values are those of the pair with the highest work of separation less the cost of its two cuts, which is the potential's less what the bare slabs gain in DFT. Band edges are those of the unstrained bulk crystals in HSE06, plus any spin–orbit shift from r²SCAN in VASP, lined up by the atoms' potentials in each slab's middle, and followed to the interface along any field there.", "check_against_measurements": {"summary": "The valence offsets were compared with published measurements on 103 pairs, whatever face was measured, and the conduction offsets on 40, many of them derived from measured gaps. They were 0.91 and 0.93 eV off (root mean square). Half of the valence offsets were within 0.38 eV, but 19 missed by over 1 eV, and the worst by 3.9 eV. Sorted afterwards, those with a face that is said to be made neutral by a partly filled plane, or with a warning of a field, did no better than predicting no change, and those with a gap of over 6 eV were about 1.2 eV off. The work and the dipole are unchecked. About a fifth of the library was added after this comparison: most of its magnets, ordered alloys and semimetals, every crystal of over 24 atoms, and those with Pr, Nd or a noble gas.", "properties": {"valence offset": {"bar": "missed, with a mean error in a change of 0.92 eV, against a bar of 0.35 and 1.76 for predicting no change", "least_change_taken_as_resolved": "0.95 eV"}, "conduction offset": {"bar": "missed, with a mean error in a change of 0.70 eV, against a bar of 0.35 and 1.42 for predicting no change", "least_change_taken_as_resolved": "0.95 eV"}}}, "known_limit": "Our DFT code often warns that a k-mesh, which is shifted off Γ, lacks the crystal's symmetry. For 107 bulk crystals with that warning, the HSE06 gaps were within 0.1 eV of VASP's. Its effect on the slabs is untested.", "warnings": ["Only those faces of MgNb₂O₆ that have small cells were tried, so it may have one of lower energy.", "Nothing tests how far the two crystals would react in time, or whether this interface could be grown. Other faces, endings or oxygen contents can give very different values."], "substrate": {"formula": "Al2O3", "space_group": "R-3c", "lattice_lengths_A": [4.749, 4.749, 12.952], "face": "(01-12)", "cells_in_the_ending": 1, "outer_planes_before_relaxing": "O₂, Al₂ at 0.4 Å, O₂ at 1.1 Å, Al₂ at 1.8 Å", "on_the_relaxed_bare_face": "each element's outermost atom lies at a depth of 0.0 Å for O and 0.4 Å for Al", "hse06_gap_eV": 8.2, "r2scan_rvv10_gap_without_spin_orbit_coupling_eV": 7.18, "spin_orbit_coupling_included": false, "bare_ionisation_energy_eV": 8.26, "bare_electron_affinity_eV": 0.07}, "film": {"formula": "MgNb2O6", "space_group": "Pbcn", "lattice_lengths_A": [14.157, 5.684, 5.014], "face": "(010)", "cells_in_the_ending": 1, "outer_planes_before_relaxing": "O₆, MgNb₂ at 0.4 Å, MgNb₂ at 1.2 Å, O₆ at 1.6 Å", "on_the_relaxed_bare_face": "each element's outermost atom lies at a depth of 0.0 Å for O, 0.7 Å for Mg and 0.9 Å for Nb", "note": "The lattice lengths are the unstrained crystal's, and the bare levels the strained film's.", "hse06_gap_eV": 5.18, "r2scan_rvv10_gap_without_spin_orbit_coupling_eV": 4.09, "spin_orbit_coupling_included": true, "bare_ionisation_energy_eV": 8.67, "bare_electron_affinity_eV": 3.49}, "fit": "1 cell of MgNb₂O₆(010) on 3 of Al₂O₃(01-12), with [001] along [01-1-1], in 72.9 Å² and 276 atoms; the film is strained by +2.0% and +0.6% in the plane and −0.9% along its normal", "values": {"valence_offset_eV": -0.66, "conduction_offset_eV": -3.67, "work_of_separation_J_per_m2": 2.38, "shortest_distance_across_A": 1.86, "interface_dipole_eV": -0.24, "alignment": "staggered (type II), with the lower conduction edge in MgNb₂O₆ and the higher valence edge in Al₂O₃"}, "standard_errors": {}, "definitions": {"valence_offset_eV": "The film's valence edge less the substrate's.", "conduction_offset_eV": "The film's conduction edge less the substrate's.", "work_of_separation_J_per_m2": "The energy to part the interface into two relaxed slabs, with the film still strained.", "shortest_distance_across_A": "The shortest distance between an atom of the substrate and one of the film.", "interface_dipole_eV": "How far joining raises the film's levels against the substrate's, from where a common vacuum level puts them."}, "search": ["the learned potential PET-MAD, with D3's dispersion, relaxed 32 placings, and has a work of separation of 2.43 J/m² for this one", "Al₂O₃ ends, before relaxing and in one cell of its face, in O₂, Al₂ at 0.4 Å, O₂ at 1.1 Å, Al₂ at 1.8 Å", "MgNb₂O₆ ends, before relaxing and in one cell of its face, in O₆, MgNb₂ at 0.4 Å, MgNb₂ at 1.2 Å, O₆ at 1.6 Å"], "other_endings": [], "bonding": "shortest distance across 1.86 Å (O–Al, the film's atom first); contacts within 1.17 times their covalent radii and 0.7 Å of both atoms' shortest: O–Al 8.2 per nm² at 1.86–1.93 Å, Nb–O 2.7 per nm² at 1.99–2.04 Å, Mg–O 1.4 per nm² at 2.01 Å", "structure": {"cell_A": [[0.0, 5.115, 0.0], [-14.247, 0.0, 0.0], [0.0, 0.0, 50.4]], "symbols": "O O Al Al O O Al Al O O O O Al Al O O Al Al O O O O Al Al O O Al Al O O O O Al Al O O Al Al O O O O Al Al O O Al Al O O O O Al Al O O Al Al O O O O Al Al O O Al Al O O O O Al Al O O Al Al O O O O Al Al O O Al Al O O O O Al Al O O Al Al O O O O Al Al O O Al Al O O O O Al Al O O Al Al O O O O Al Al O O Al Al O O O O Al Al O O Al Al O O O O Al Al O O Al Al O O O O O O O O Mg Nb Nb Nb Nb Mg O O O O O O O O O O O O Mg Nb Nb Nb Nb Mg O O O O O O O O O O O O Mg Nb Nb Nb Nb Mg O O O O O O O O O O O O Mg Nb Nb Nb Nb Mg O O O O O O O O O O O O Mg Nb Nb Nb Nb Mg O O O O O O O O O O O O Mg Nb Nb Nb Nb Mg O O O O O O O O O O O O Mg Nb Nb Nb Nb Mg O O O O O O", "substrate_atoms": 150, "positions_from_the_learned_potential_A": [[-6.36, 1.02, 7.16], [-5.51, 3.57, 7.16], [-4.88, 0.12, 7.57], [-6.99, 2.68, 7.57], [-8.05, 4.15, 8.07], [-8.57, 1.6, 8.07], [-7.14, 0.47, 8.85], [-9.48, 3.03, 8.85], [-5.48, 4.85, 9.3], [-6.39, 2.29, 9.3], [-8.76, 3.12, 10.57], [-7.86, 0.56, 10.57], [-7.12, 2.35, 10.96], [-4.75, 4.91, 10.96], [-5.67, 1.23, 11.67], [-6.2, 3.79, 11.67], [-9.5, 2.68, 12.37], [-7.12, 0.12, 12.37], [-7.85, 1.91, 12.73], [-8.77, 4.47, 12.73], [-6.4, 0.21, 14.08], [-5.48, 2.76, 14.08], [-4.75, 4.55, 14.43], [-7.12, 2.0, 14.43], [-8.04, 3.44, 15.14], [-8.58, 0.88, 15.14], [-7.12, 4.88, 15.85], [-9.5, 2.32, 15.85], [-5.48, 4.11, 16.2], [-6.4, 1.56, 16.2], [-8.77, 2.41, 17.55], [-7.85, 4.97, 17.55], [-7.12, 1.64, 17.9], [-4.75, 4.2, 17.9], [-5.67, 0.53, 18.59], [-6.21, 3.09, 18.58], [-9.5, 1.97, 19.32], [-7.12, 4.52, 19.33], [-7.85, 1.21, 19.68], [-8.77, 3.76, 19.67], [-6.41, 4.58, 20.99], [-5.48, 2.06, 20.98], [-4.78, 3.83, 21.42], [-7.13, 1.31, 21.4], [-8.1, 2.73, 22.15], [-8.62, 0.13, 22.12], [-7.09, 4.25, 22.81], [-9.55, 1.56, 22.76], [-5.54, 3.33, 23.17], [-6.44, 0.85, 23.04], [-1.61, 1.02, 7.16], [-0.77, 3.57, 7.16], [-0.13, 0.12, 7.57], [-2.24, 2.68, 7.57], [-3.3, 4.15, 8.07], [-3.82, 1.6, 8.07], [-2.39, 0.47, 8.85], [-4.73, 3.03, 8.85], [-0.73, 4.85, 9.3], [-1.64, 2.29, 9.3], [-4.01, 3.12, 10.57], [-3.11, 0.56, 10.57], [-2.37, 2.35, 10.96], [-0.0, 4.91, 10.96], [-0.92, 1.23, 11.67], [-1.45, 3.79, 11.67], [-4.75, 2.68, 12.37], [-2.37, 0.12, 12.37], [-3.1, 1.91, 12.73], [-4.02, 4.47, 12.73], [-1.65, 0.21, 14.08], [-0.73, 2.76, 14.08], [-0.0, 4.55, 14.43], [-2.37, 2.0, 14.43], [-3.29, 3.44, 15.14], [-3.83, 0.88, 15.14], [-2.37, 4.88, 15.85], [-4.75, 2.32, 15.85], [-0.73, 4.11, 16.2], [-1.65, 1.56, 16.2], [-4.02, 2.41, 17.55], [-3.1, 4.97, 17.55], [-2.37, 1.64, 17.9], [-0.0, 4.2, 17.9], [-0.92, 0.53, 18.6], [-1.46, 3.09, 18.59], [-4.75, 1.98, 19.32], [-2.38, 4.53, 19.34], [-3.1, 1.21, 19.68], [-4.03, 3.76, 19.68], [-1.65, 4.58, 21.01], [-0.73, 2.07, 20.99], [-0.01, 3.82, 21.37], [-2.4, 1.34, 21.41], [-3.33, 2.76, 22.16], [-3.86, 0.17, 22.12], [-2.38, 4.3, 22.8], [-4.83, 1.6, 22.79], [-0.81, 3.35, 23.2], [-1.68, 0.88, 23.04], [-11.11, 1.02, 7.16], [-10.26, 3.57, 7.16], [-9.63, 0.12, 7.57], [-11.74, 2.68, 7.57], [-12.8, 4.15, 8.07], [-13.32, 1.6, 8.07], [-11.89, 0.47, 8.85], [-14.23, 3.03, 8.85], [-10.23, 4.85, 9.3], [-11.14, 2.29, 9.3], [-13.51, 3.12, 10.57], [-12.61, 0.56, 10.57], [-11.87, 2.35, 10.96], [-9.5, 4.91, 10.96], [-10.42, 1.23, 11.67], [-10.95, 3.79, 11.67], [-14.25, 2.68, 12.37], [-11.87, 0.12, 12.37], [-12.6, 1.91, 12.73], [-13.52, 4.47, 12.73], [-11.15, 0.21, 14.08], [-10.23, 2.76, 14.08], [-9.5, 4.55, 14.43], [-11.87, 2.0, 14.43], [-12.79, 3.44, 15.14], [-13.33, 0.88, 15.14], [-11.87, 4.88, 15.85], [-14.25, 2.32, 15.85], [-10.23, 4.11, 16.2], [-11.15, 1.56, 16.2], [-13.52, 2.41, 17.55], [-12.6, 4.97, 17.55], [-11.87, 1.64, 17.9], [-9.5, 4.2, 17.9], [-10.42, 0.53, 18.59], [-10.96, 3.09, 18.58], [-0.01, 1.97, 19.32], [-11.87, 4.53, 19.34], [-12.6, 1.2, 19.68], [-13.52, 3.76, 19.66], [-11.15, 4.58, 21.01], [-10.23, 2.06, 20.98], [-9.5, 3.81, 21.38], [-11.88, 1.33, 21.4], [-12.85, 2.73, 22.14], [-13.36, 0.13, 22.11], [-11.88, 4.28, 22.82], [-0.04, 1.55, 22.76], [-10.3, 3.3, 23.18], [-11.19, 0.87, 23.05], [-7.33, 1.4, 43.24], [-4.58, 4.11, 43.24], [-11.85, 1.82, 43.05], [-0.06, 3.7, 43.05], [-9.48, 3.81, 43.08], [-2.43, 1.7, 43.08], [-13.08, 0.2, 42.53], [-8.29, 0.14, 42.42], [-3.62, 0.26, 42.42], [-10.76, 2.78, 42.0], [-1.15, 2.73, 42.0], [-5.95, 2.76, 41.95], [-9.6, 1.17, 41.5], [-2.31, 4.35, 41.5], [-7.04, 4.35, 41.47], [-4.87, 1.16, 41.47], [-11.7, 4.38, 41.5], [-0.2, 1.14, 41.5], [-0.17, 3.69, 40.31], [-11.74, 1.83, 40.31], [-4.77, 3.63, 40.28], [-7.13, 1.88, 40.28], [-2.32, 1.85, 40.21], [-9.59, 3.68, 40.22], [-5.95, 0.2, 39.96], [-1.08, 0.17, 39.83], [-10.83, 0.24, 39.83], [-3.68, 2.76, 39.14], [-8.23, 2.76, 39.14], [-13.08, 2.76, 39.02], [-2.46, 4.44, 38.77], [-9.44, 1.07, 38.77], [-14.19, 1.02, 38.72], [-11.96, 4.49, 38.72], [-4.6, 1.15, 38.67], [-7.3, 4.37, 38.67], [-7.31, 1.82, 37.48], [-4.59, 3.69, 37.49], [-11.95, 1.94, 37.44], [-14.2, 3.58, 37.44], [-9.42, 3.61, 37.38], [-2.48, 1.9, 37.38], [-13.07, 0.2, 37.16], [-8.23, 0.19, 37.05], [-3.67, 0.21, 37.05], [-10.8, 2.75, 36.3], [-1.1, 2.76, 36.3], [-5.95, 2.76, 36.2], [-9.61, 1.05, 35.98], [-2.3, 4.47, 35.98], [-7.08, 4.5, 35.91], [-4.82, 1.02, 35.91], [-11.71, 4.39, 35.87], [-0.19, 1.13, 35.87], [-0.19, 3.69, 34.67], [-11.71, 1.83, 34.67], [-4.82, 3.58, 34.63], [-7.09, 1.94, 34.63], [-2.3, 1.91, 34.56], [-9.61, 3.61, 34.56], [-5.95, 0.2, 34.34], [-1.1, 0.21, 34.24], [-10.8, 0.2, 34.24], [-3.68, 2.77, 33.48], [-8.23, 2.75, 33.48], [-13.08, 2.76, 33.38], [-2.48, 4.46, 33.16], [-9.43, 1.06, 33.16], [-14.2, 1.02, 33.1], [-11.95, 4.5, 33.1], [-4.59, 1.13, 33.05], [-7.31, 4.38, 33.06], [-7.31, 1.82, 31.85], [-4.59, 3.69, 31.85], [-11.95, 1.94, 31.8], [-14.2, 3.58, 31.8], [-9.42, 3.61, 31.75], [-2.48, 1.9, 31.74], [-13.07, 0.2, 31.53], [-8.23, 0.19, 31.42], [-3.67, 0.21, 31.42], [-10.8, 2.75, 30.67], [-1.1, 2.76, 30.67], [-5.95, 2.76, 30.56], [-9.61, 1.05, 30.35], [-2.3, 4.47, 30.34], [-7.08, 4.5, 30.28], [-4.82, 1.02, 30.28], [-11.71, 4.39, 30.24], [-0.19, 1.13, 30.24], [-0.19, 3.7, 29.03], [-11.71, 1.82, 29.03], [-4.82, 3.58, 29.02], [-7.09, 1.93, 29.02], [-2.31, 1.91, 28.93], [-9.6, 3.61, 28.94], [-5.95, 0.2, 28.72], [-1.09, 0.21, 28.61], [-10.83, 0.19, 28.61], [-3.69, 2.77, 27.88], [-8.22, 2.75, 27.89], [-13.08, 2.75, 27.73], [-2.5, 4.46, 27.52], [-9.4, 1.06, 27.5], [-14.2, 1.05, 27.49], [-11.97, 4.46, 27.5], [-4.61, 1.16, 27.41], [-7.31, 4.36, 27.41], [-7.23, 1.79, 26.28], [-4.67, 3.75, 26.3], [-11.84, 1.8, 26.22], [-0.08, 3.69, 26.24], [-9.58, 3.74, 26.2], [-2.38, 1.78, 26.16], [-13.08, 0.2, 25.9], [-8.27, 0.25, 25.82], [-3.64, 0.19, 25.82], [-10.81, 2.82, 25.12], [-1.07, 2.72, 25.1], [-5.94, 2.79, 25.06], [-9.32, 1.35, 24.65], [-2.61, 4.15, 24.68], [-7.46, 4.2, 24.66], [-4.52, 1.27, 24.63], [-12.15, 4.05, 24.63], [-14.02, 1.45, 24.61]], "relaxed_positions_A": [[-6.36, 1.02, 7.16], [-5.51, 3.57, 7.16], [-4.88, 0.12, 7.57], [-6.99, 2.68, 7.57], [-8.05, 4.15, 8.07], [-8.57, 1.6, 8.07], [-7.14, 0.47, 8.85], [-9.48, 3.03, 8.85], [-5.48, 4.85, 9.3], [-6.39, 2.29, 9.3], [-8.76, 3.12, 10.57], [-7.86, 0.56, 10.57], [-7.12, 2.35, 10.96], [-4.75, 4.91, 10.96], [-5.67, 1.23, 11.67], [-6.2, 3.79, 11.67], [-9.5, 2.68, 12.37], [-7.12, 0.12, 12.37], [-7.85, 1.91, 12.73], [-8.77, 4.47, 12.73], [-6.4, 0.21, 14.08], [-5.48, 2.76, 14.08], [-4.75, 4.55, 14.43], [-7.12, 2.0, 14.43], [-8.04, 3.44, 15.14], [-8.58, 0.88, 15.14], [-7.12, 4.88, 15.85], [-9.5, 2.32, 15.85], [-5.48, 4.11, 16.2], [-6.4, 1.56, 16.2], [-8.77, 2.41, 17.55], [-7.85, 4.97, 17.55], [-7.12, 1.64, 17.9], [-4.75, 4.2, 17.9], [-5.67, 0.53, 18.61], [-6.21, 3.09, 18.6], [-9.49, 1.97, 19.31], [-7.12, 4.53, 19.32], [-7.86, 1.2, 19.69], [-8.77, 3.76, 19.68], [-6.42, 4.58, 21.0], [-5.48, 2.06, 20.99], [-4.78, 3.82, 21.41], [-7.12, 1.31, 21.4], [-8.1, 2.72, 22.17], [-8.63, 0.12, 22.14], [-7.09, 4.25, 22.81], [-9.54, 1.56, 22.75], [-5.54, 3.33, 23.17], [-6.45, 0.86, 23.05], [-1.61, 1.02, 7.16], [-0.77, 3.57, 7.16], [-0.13, 0.12, 7.57], [-2.24, 2.68, 7.57], [-3.3, 4.15, 8.07], [-3.82, 1.6, 8.07], [-2.39, 0.47, 8.85], [-4.73, 3.03, 8.85], [-0.73, 4.85, 9.3], [-1.64, 2.29, 9.3], [-4.01, 3.12, 10.57], [-3.11, 0.56, 10.57], [-2.37, 2.35, 10.96], [-0.0, 4.91, 10.96], [-0.92, 1.23, 11.67], [-1.45, 3.79, 11.67], [-4.75, 2.68, 12.37], [-2.37, 0.12, 12.37], [-3.1, 1.91, 12.73], [-4.02, 4.47, 12.73], [-1.65, 0.21, 14.08], [-0.73, 2.76, 14.08], [0.0, 4.55, 14.43], [-2.37, 2.0, 14.43], [-3.29, 3.44, 15.14], [-3.83, 0.88, 15.14], [-2.37, 4.88, 15.85], [-4.75, 2.32, 15.85], [-0.73, 4.11, 16.2], [-1.65, 1.56, 16.2], [-4.02, 2.41, 17.55], [-3.1, 4.97, 17.55], [-2.37, 1.64, 17.9], [0.0, 4.2, 17.9], [-0.92, 0.53, 18.61], [-1.45, 3.09, 18.61], [-4.75, 1.97, 19.32], [-2.38, 4.53, 19.34], [-3.1, 1.21, 19.69], [-4.02, 3.76, 19.69], [-1.65, 4.58, 21.02], [-0.73, 2.07, 21.0], [-0.01, 3.81, 21.36], [-2.4, 1.34, 21.41], [-3.33, 2.75, 22.18], [-3.87, 0.16, 22.13], [-2.39, 4.3, 22.8], [-4.84, 1.6, 22.78], [-0.81, 3.35, 23.22], [-1.69, 0.88, 23.06], [-11.11, 1.02, 7.16], [-10.26, 3.57, 7.16], [-9.63, 0.12, 7.57], [-11.74, 2.68, 7.57], [-12.8, 4.15, 8.07], [-13.32, 1.6, 8.07], [-11.89, 0.47, 8.85], [-14.23, 3.03, 8.85], [-10.23, 4.85, 9.3], [-11.14, 2.29, 9.3], [-13.51, 3.12, 10.57], [-12.61, 0.56, 10.57], [-11.87, 2.35, 10.96], [-9.5, 4.91, 10.96], [-10.42, 1.23, 11.67], [-10.95, 3.79, 11.67], [-14.25, 2.68, 12.37], [-11.87, 0.12, 12.37], [-12.6, 1.91, 12.73], [-13.52, 4.47, 12.73], [-11.15, 0.21, 14.08], [-10.23, 2.76, 14.08], [-9.5, 4.55, 14.43], [-11.87, 2.0, 14.43], [-12.79, 3.44, 15.14], [-13.33, 0.88, 15.14], [-11.87, 4.88, 15.85], [-14.25, 2.32, 15.85], [-10.23, 4.11, 16.2], [-11.15, 1.56, 16.2], [-13.52, 2.41, 17.55], [-12.6, 4.97, 17.55], [-11.87, 1.64, 17.9], [-9.5, 4.2, 17.9], [-10.42, 0.53, 18.61], [-10.95, 3.08, 18.6], [-0.0, 1.97, 19.31], [-11.87, 4.53, 19.33], [-12.6, 1.2, 19.7], [-13.51, 3.76, 19.67], [-11.15, 4.58, 21.02], [-10.23, 2.06, 20.99], [-9.5, 3.81, 21.37], [-11.88, 1.32, 21.39], [-12.85, 2.73, 22.16], [-13.36, 0.12, 22.12], [-11.88, 4.27, 22.81], [-0.03, 1.54, 22.75], [-10.3, 3.29, 23.2], [-11.19, 0.87, 23.07], [-7.34, 1.39, 43.25], [-4.59, 4.1, 43.25], [-11.86, 1.8, 43.06], [-0.07, 3.69, 43.06], [-9.49, 3.8, 43.09], [-2.44, 1.69, 43.09], [-13.09, 0.19, 42.54], [-8.3, 0.13, 42.43], [-3.63, 0.24, 42.44], [-10.77, 2.77, 42.02], [-1.16, 2.72, 42.02], [-5.96, 2.74, 41.96], [-9.61, 1.16, 41.51], [-2.32, 4.34, 41.51], [-7.05, 4.33, 41.48], [-4.88, 1.15, 41.48], [-11.71, 4.37, 41.51], [-0.21, 1.12, 41.51], [-0.18, 3.68, 40.32], [-11.75, 1.82, 40.32], [-4.78, 3.62, 40.3], [-7.14, 1.87, 40.29], [-2.33, 1.83, 40.23], [-9.6, 3.66, 40.23], [-5.96, 0.18, 39.97], [-1.09, 0.15, 39.84], [-10.84, 0.22, 39.84], [-3.69, 2.74, 39.15], [-8.24, 2.74, 39.15], [-13.09, 2.74, 39.04], [-2.47, 4.43, 38.78], [-9.45, 1.06, 38.78], [-14.2, 1.01, 38.73], [-11.97, 4.48, 38.73], [-4.61, 1.13, 38.68], [-7.31, 4.35, 38.68], [-7.33, 1.81, 37.5], [-4.6, 3.68, 37.5], [-11.96, 1.93, 37.45], [-14.21, 3.56, 37.45], [-9.44, 3.6, 37.39], [-2.49, 1.89, 37.39], [-13.09, 0.19, 37.17], [-8.24, 0.18, 37.07], [-3.69, 0.2, 37.06], [-10.81, 2.74, 36.31], [-1.11, 2.75, 36.31], [-5.96, 2.74, 36.21], [-9.62, 1.04, 35.99], [-2.31, 4.45, 35.99], [-7.1, 4.48, 35.93], [-4.83, 1.0, 35.93], [-11.72, 4.37, 35.89], [-0.2, 1.12, 35.88], [-0.2, 3.68, 34.68], [-11.72, 1.81, 34.68], [-4.83, 3.56, 34.64], [-7.1, 1.93, 34.64], [-2.31, 1.89, 34.57], [-9.62, 3.59, 34.57], [-5.96, 0.19, 34.35], [-1.11, 0.19, 34.25], [-10.81, 0.18, 34.25], [-3.69, 2.75, 33.5], [-8.24, 2.73, 33.5], [-13.09, 2.75, 33.39], [-2.49, 4.44, 33.17], [-9.44, 1.04, 33.17], [-14.21, 1.01, 33.11], [-11.96, 4.48, 33.12], [-4.6, 1.12, 33.07], [-7.33, 4.37, 33.07], [-7.33, 1.81, 31.86], [-4.6, 3.68, 31.87], [-11.96, 1.93, 31.82], [-14.21, 3.56, 31.82], [-9.44, 3.6, 31.76], [-2.49, 1.89, 31.75], [-13.09, 0.19, 31.54], [-8.24, 0.18, 31.43], [-3.69, 0.2, 31.43], [-10.81, 2.74, 30.68], [-1.11, 2.75, 30.68], [-5.96, 2.74, 30.58], [-9.62, 1.04, 30.36], [-2.31, 4.45, 30.36], [-7.1, 4.48, 30.29], [-4.83, 1.0, 30.29], [-11.72, 4.37, 30.25], [-0.2, 1.12, 30.25], [-0.21, 3.69, 29.05], [-11.72, 1.8, 29.05], [-4.82, 3.56, 29.04], [-7.1, 1.92, 29.04], [-2.31, 1.89, 28.95], [-9.61, 3.6, 28.95], [-5.96, 0.18, 28.71], [-1.12, 0.2, 28.61], [-10.82, 0.17, 28.61], [-3.71, 2.76, 27.88], [-8.22, 2.74, 27.89], [-13.09, 2.73, 27.73], [-2.51, 4.44, 27.53], [-9.41, 1.05, 27.52], [-14.21, 1.04, 27.49], [-11.98, 4.44, 27.51], [-4.61, 1.13, 27.43], [-7.33, 4.35, 27.43], [-7.25, 1.78, 26.29], [-4.68, 3.72, 26.32], [-11.84, 1.78, 26.22], [-0.1, 3.68, 26.25], [-9.59, 3.74, 26.2], [-2.39, 1.76, 26.17], [-13.09, 0.19, 25.91], [-8.29, 0.23, 25.82], [-3.64, 0.18, 25.82], [-10.82, 2.8, 25.11], [-1.07, 2.7, 25.09], [-5.96, 2.76, 25.05], [-9.32, 1.34, 24.66], [-2.63, 4.14, 24.68], [-7.46, 4.19, 24.67], [-4.54, 1.24, 24.64], [-12.16, 4.04, 24.64], [-14.02, 1.44, 24.61]], "largest_force_eV_per_A": 0.051}, "run_times": ["structure search with the learned potential PET-MAD and D3 (276 atoms): 763 s on 16 vCPUs (AMD EPYC).", "r²SCAN+rVV10 potentials and edges of a bulk crystal in our DFT code, 2 runs (10 to 36 atoms): 7 to 8 s each on 16 vCPUs (AMD EPYC).", "HSE06 band edges of a bulk crystal in our DFT code (10 atoms): 20 s on 16 vCPUs (Intel Xeon).", "HSE06 band edges of a bulk crystal in our DFT code (36 atoms): 15 s on 60 vCPUs (AMD EPYC).", "r²SCAN+rVV10 relaxation of a slab in our DFT code, 3 runs (126 to 276 atoms): 118 to 967 s each on 16 vCPUs (AMD EPYC).", "r²SCAN+rVV10 single point of a slab in our DFT code, 3 runs (126 to 276 atoms): 44 to 593 s each on 16 vCPUs (AMD EPYC)."]}